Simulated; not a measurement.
{"series": "Local modes of B_Si–Ga_Si in 4H-SiC, by charge", "what_changes": "the charge", "about": "These values are gathered from the members' own records, and the series may have further members that aren't given here. A pair of members is compared in the methods that have both. The methods disagree on it if two put it in opposite orders, each by more than any stated margin, and it's otherwise too close to tell if one is within that margin. Signs are counted likewise. A percentage is null where the mean size is within the margin. Agreement between methods doesn't show that they're right.", "quantities": [{"quantity": "the harmonic wavenumber of the highest local vibrational mode of the defect's light atoms and their neighbours, in cm⁻¹", "methods_and_checks": ["Plane-wave PAW DFT in VASP, by finite displacements, in cells of 64 to 224 sites. Each method relaxes the defect itself, on one fixed lattice. A mode counts as local only outside the host's phonon bands, so a defect with none may still vibrate faster than one whose mode lies in a gap between them. Another method's value is for the mode that is highest in r²SCAN, though it may not be that method's own highest. It's r²SCAN's value times their ratio, which may be from a smaller cell or fewer k-points. A small v is a vacancy. For modes of heavier atoms, r²SCAN passed a check against 45 measured lines in semiconductors, with none in an oxide. It found no mode for one. Its harmonic values of the rest were 2.0% off on average and 9% at worst, and its changes between defects in one host were 8% off, with the right sign in 269 of the 270 that were over 3%. HSE06 was about 2% off, and PBEsol and RPBE 3 to 4% too low."], "members": [{"member": "-1", "note": "In r²SCAN it lies in the gap between the host's phonon bands, from 627 to 740 cm⁻¹. The light atom with the largest share is B (12%), which is nearest to C at 1.68 Å and C at 1.75 Å.", "r²SCAN": 692.0, "HSE06": 707.0, "PBEsol": 686.0, "RPBE": 690.0}, {"member": "0", "note": "In r²SCAN it lies in the gap between the host's phonon bands, from 627 to 740 cm⁻¹. It's mostly a motion of the atoms about the light ones.", "r²SCAN": 698.0, "HSE06": 709.0, "PBEsol": 673.0, "RPBE": 677.0}], "agreement": {"margin": 10.0, "all methods": {"on_each_member's_sign": {"agree": 2, "disagree": 0}, "on_each_pair's_order": {"agree": 0, "disagree": 0, "too_close_to_tell": 1}}, "HSE06 against r²SCAN": {"on_each_member's_sign": {"agree": 2, "disagree": 0}, "on_each_pair's_order": {"agree": 0, "disagree": 0, "too_close_to_tell": 1}, "mean_difference": 13.0, "mean_absolute_difference_as_percent_of_the_mean_size": 1.9, "mean_absolute_difference_in_changes_between_members_as_percent_of_their_mean_size": null}, "PBEsol against r²SCAN": {"on_each_member's_sign": {"agree": 2, "disagree": 0}, "on_each_pair's_order": {"agree": 0, "disagree": 0, "too_close_to_tell": 1}, "mean_difference": -15.5, "mean_absolute_difference_as_percent_of_the_mean_size": 2.2, "mean_absolute_difference_in_changes_between_members_as_percent_of_their_mean_size": null}, "RPBE against r²SCAN": {"on_each_member's_sign": {"agree": 2, "disagree": 0}, "on_each_pair's_order": {"agree": 0, "disagree": 0, "too_close_to_tell": 1}, "mean_difference": -11.5, "mean_absolute_difference_as_percent_of_the_mean_size": 1.7, "mean_absolute_difference_in_changes_between_members_as_percent_of_their_mean_size": null}}}]}